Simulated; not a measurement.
{"subject": "Segregation of Sn to the Σ7 (321)[-111] symmetric tilt boundary of Mo (bcc)", "series": ["Guests at the Σ7 (321)[-111] symmetric tilt boundary of Mo (bcc), in which the guest changes", "Sn at the grain boundaries of Mo (bcc), in which the boundary changes", "Sn at the Σ7 (321)[-111] symmetric tilt boundary of bcc metals, in which the host changes"], "method": "Plane-wave PAW r²SCAN, at a cutoff of 450 eV, with no spin–orbit coupling, zero-point energy or entropy. The periodic cell has 150 sites and one guest for every 0.93 nm² of the boundary, 9.3 Å from its images. Its size is fixed, and its second boundary, whose atoms are held, is 12.9 Å away. The learned potential PET-MAD proposed forms at the boundary from 24 starts. r²SCAN relaxed 6 of those forms, mostly the likeliest to be lowest. The perfect crystal, in a cell of 128 sites, was searched likewise. The starts had the guest both on sites and in holes, and an atom that it replaces goes to the perfect crystal. A guest beside a vacancy wasn't tried, and a large one may lie lower there. Relaxations ran to 0.015 eV/Å, looser than the program's default, on 4 k-points with a Gaussian smearing of 0.25 eV. Each energy is a single point on 26 k-points, at a smearing of 0.15 eV, with a search for lower electronic states, extrapolated to no smearing. In those the program solves a few k-points and interpolates to the rest, which isn't its default, and the search's trials take a coarser mesh. The other cells' meshes are about as dense. The other methods are such single points on r²SCAN's lowest structures, scaled to their own volume of Mo: PBEsol (300 eV, lengths × 0.9932) and RPBE (300 eV, lengths × 1.008). Neighbours are an element's atoms up to 1.25 times as far as its nearest. A segregation energy is a form's energy less that of the guest's lowest form in the perfect crystal, so a negative one means that the boundary binds it. Whether the guest would dissolve or precipitate isn't tested.", "known_errors": "In our tests on 14 cases in metals, twice the area moved the lowest segregation energy by 0.04 eV on average (6% of the mean size, and at most 0.20 eV), and the change in the work of separation by 0.05 eV on average (5% of the mean size, and at most 0.39 eV). Harder searches on other potentials found a form over 0.05 eV lower, in the bulk or at the boundary, in none of 40 random cases, and on the faces in 1 of 40.", "lab_check": "This sort missed its lab check, of segregation energies in metals. Differences between guests' enthalpies in one metal were off by 0.43 eV, or 139% of their measured size. The median of three of our higher-energy boundaries stood for a polycrystal. Ours is the lowest site's energy at 0 K, while a measurement is made hot, and averages over many sites.", "clean_boundary": {"method": "r²SCAN", "crystal": "bcc", "sigma": 7, "disorientation_deg": 38.21, "energy_J_m2": 1.988, "excess_volume_A": 0.24, "work_of_separation_J_m2": 4.53, "roomiest_hole_radius_A": 2.08, "roomiest_hole_radius_in_the_bulk_A": 1.76, "repeat_in_coincidence_cells": 1, "found_by": "A search of 2,444 trials on interatomic potentials, ranked by the learned PET-MAD, varied the grains' slide, the boundary's number of atoms and its repeat, at the crystal's composition. r²SCAN relaxed the lowest candidates, and this is the lowest of those that ended soundly, or the simplest that ties with it."}, "in_the_perfect_crystal": [{"form": "in place of Mo", "r²SCAN": {"site_without_the_guest": {"neighbours": "14 Mo at a mean 2.91 Å", "Voronoi_volume_A3": 15.6}, "guest_to_neighbours_A": {"Mo": [2.8, 2.8, 2.8, 2.8, 2.8, 2.8, 2.8, 2.8, 3.14, 3.14, 3.14, 3.14, 3.14, 3.14]}, "guest_Voronoi_volume_A3": 16.5, "largest_move_of_the_host_A": 0.07, "guest_Bader_charge_e": -0.22}}], "at_the_boundary": [{"form": "in place of Mo, 0.9 Å from the plane (the roomiest site)", "such_places_per_nm2": 5.38, "r²SCAN": {"site_without_the_guest": {"neighbours": "12 Mo at a mean 2.96 Å", "Voronoi_volume_A3": 18.0}, "guest_to_neighbours_A": {"Mo": [2.77, 2.81, 2.84, 2.88, 2.88, 3.07, 3.1, 3.13, 3.14, 3.22, 3.24]}, "guest_Voronoi_volume_A3": 19.4, "largest_move_of_the_host_A": 0.18, "guest_Bader_charge_e": -0.18, "segregation_energy_eV": -0.88}}, {"form": "in place of Mo, 0.8 Å from the plane", "such_places_per_nm2": 5.38, "r²SCAN": {"site_without_the_guest": {"neighbours": "13 Mo at a mean 2.92 Å", "Voronoi_volume_A3": 16.4}, "guest_to_neighbours_A": {"Mo": [2.76, 2.83, 2.83, 2.87, 2.88, 2.88, 2.9, 2.9, 3.11, 3.11, 3.15, 3.16, 3.37]}, "guest_Voronoi_volume_A3": 17.8, "largest_move_of_the_host_A": 0.18, "guest_Bader_charge_e": -0.28, "segregation_energy_eV": -0.69}}, {"form": "in place of Mo, 2.3 Å from the plane", "such_places_per_nm2": 5.38, "r²SCAN": {"site_without_the_guest": {"neighbours": "12 Mo at a mean 2.91 Å", "Voronoi_volume_A3": 17.1}, "guest_to_neighbours_A": {"Mo": [2.73, 2.76, 2.8, 2.85, 2.85, 2.94, 2.99, 3.02, 3.07, 3.23, 3.28, 3.37]}, "guest_Voronoi_volume_A3": 18.5, "largest_move_of_the_host_A": 0.16, "guest_Bader_charge_e": -0.19, "segregation_energy_eV": -0.47}}, {"form": "in place of Mo, 0.5 Å from the plane (the tightest site)", "such_places_per_nm2": 5.38, "r²SCAN": {"site_without_the_guest": {"neighbours": "11 Mo at a mean 2.80 Å", "Voronoi_volume_A3": 15.5}, "guest_to_neighbours_A": {"Mo": [2.63, 2.67, 2.76, 2.78, 2.8, 2.81, 2.86, 2.89, 3.0, 3.04, 3.09, 3.23]}, "guest_Voronoi_volume_A3": 16.7, "largest_move_of_the_host_A": 0.15, "guest_Bader_charge_e": -0.34, "segregation_energy_eV": -0.42}}, {"form": "in place of Mo, 1.8 Å from the plane", "such_places_per_nm2": 5.38, "r²SCAN": {"site_without_the_guest": {"neighbours": "11 Mo at a mean 2.80 Å", "Voronoi_volume_A3": 15.7}, "guest_to_neighbours_A": {"Mo": [2.63, 2.67, 2.75, 2.75, 2.81, 2.82, 2.83, 2.86, 2.97, 3.06, 3.07]}, "guest_Voronoi_volume_A3": 16.6, "largest_move_of_the_host_A": 0.13, "guest_Bader_charge_e": -0.3, "segregation_energy_eV": -0.32}}, {"form": "in place of Mo, 2.0 Å from the plane", "such_places_per_nm2": 5.38, "r²SCAN": {"site_without_the_guest": {"neighbours": "13 Mo at a mean 2.88 Å", "Voronoi_volume_A3": 15.7}, "guest_to_neighbours_A": {"Mo": [2.7, 2.78, 2.8, 2.8, 2.82, 2.86, 2.98, 2.98, 3.0, 3.01, 3.04, 3.21]}, "guest_Voronoi_volume_A3": 17.2, "largest_move_of_the_host_A": 0.62, "guest_Bader_charge_e": -0.26, "segregation_energy_eV": -0.27}}], "lowest_form": {"segregation_energy_eV": {"r²SCAN": -0.88, "PBEsol": -0.91, "RPBE": -0.91}, "agreement": "The methods agree on the sign. In r²SCAN, PBEsol and RPBE the boundary binds the guest. They span 0.03 eV, or 3% of the largest."}, "cohesion": {"method": "The cell is parted at the weakest cut that was found for the clean boundary (others may be as weak) by 13 Å of vacuum, with a dipole correction, and relaxed. The change in the work of separation is the guest's energy on the faces less that in its lowest form at the boundary (Rice and Wang's measure), so a positive one strengthens it and a negative one embrittles it. This is ideal brittle parting, with no plasticity, and it matters only as far as the guest gathers there. r²SCAN relaxed 4 of the potential's forms on the faces.", "lab_check": "This sort passed its lab check, of the sign of a guest's effect on cohesion in metals. Most of those measurements are loose, and the size of the change is unchecked.", "with_the_guest_in_its_lowest_form_on_or_just_under_either_face": {"form": "in place of Mo, 0.4 Å beyond the outermost plane of a face", "r²SCAN": {"site_without_the_guest": {"neighbours": "8 Mo at a mean 2.80 Å"}, "guest_off_that_site_A": 0.43, "guest_to_neighbours_A": {"Mo": [2.84, 2.89, 2.91, 2.93, 2.96, 3.14, 3.2, 3.36]}, "largest_move_of_the_host_A": 0.13, "guest_Bader_charge_e": -0.33, "change_in_work_function_eV": 0.06, "segregation_energy_eV": -2.76}, "change_in_work_of_separation_eV_per_guest": {"r²SCAN": -1.88, "PBEsol": -1.79, "RPBE": -1.74}, "at_this_coverage": {"r²SCAN": {"J_m2": -0.32, "percent_of_the_clean_work": -7.2}}, "agreement": "The methods agree on the sign. In r²SCAN, PBEsol and RPBE it lowers the work of separation of the boundary. They span 0.14 eV, or 7% of the largest."}, "with_the_guest_left_where_that_cut_finds_it": {"form": "in place of Mo, 0.2 Å beneath the outermost plane of a face", "r²SCAN": {"site_without_the_guest": {"neighbours": "10 Mo at a mean 2.85 Å"}, "guest_off_that_site_A": 0.56, "guest_to_neighbours_A": {"Mo": [2.8, 2.84, 2.85, 2.88, 3.1, 3.1, 3.11, 3.14, 3.45, 3.5]}, "largest_move_of_the_host_A": 0.11, "guest_Bader_charge_e": -0.23, "change_in_work_function_eV": -0.03, "segregation_energy_eV": -2.12}, "change_in_work_of_separation_eV_per_guest": {"r²SCAN": -1.24, "PBEsol": -1.21, "RPBE": -1.17}, "at_this_coverage": {"r²SCAN": {"J_m2": -0.21, "percent_of_the_clean_work": -4.7}}, "agreement": "The methods agree on the sign. In r²SCAN, PBEsol and RPBE it lowers the work of this parting, which isn't the easiest. They span 0.07 eV, or 6% of the largest."}}, "structure": {"about": "The lowest form at the boundary, relaxed in r²SCAN, in Å, from the guest outwards. The boundary is normal to z.", "cell": [[7.276, 6.806, 0.0], [-6.367, 6.806, 0.0], [0.0, 0.0, 25.746]], "atoms": "Sn 0.00 0.00 0.00; Mo -0.95 2.60 -0.15; Mo 0.96 -2.15 -1.54; Mo -2.83 0.02 0.21; Mo 2.87 -0.05 0.24; Mo 0.93 -2.36 1.37; Mo 1.79 2.49 -0.15; Mo 0.92 1.96 2.22; Mo -0.91 -0.43 2.96; Mo -1.79 -2.10 -1.49; Mo -1.81 -2.31 1.32; Mo -0.89 -0.14 -3.11; Mo -1.81 1.97 2.23; Mo 0.88 2.28 -2.50; Mo 1.83 -0.42 2.97; Mo 1.84 -0.13 -3.11; Mo -1.85 2.27 -2.48; Mo -0.03 -4.30 -0.15; Mo -3.66 2.54 -0.15; Mo 3.67 -2.07 -1.47; Mo 3.65 -2.34 1.36; Mo 0.01 4.47 1.35; Mo -3.64 -0.43 2.94; Mo 3.66 1.96 2.20; Mo 0.01 -2.53 -4.03; Mo -3.63 -0.14 -3.08; Mo 0.03 -2.87 3.84; Mo 0.02 1.50 4.69; Mo 3.61 2.28 -2.48; Mo 0.03 4.72 -1.46; Mo -2.75 -4.28 -0.15; Mo -4.52 -2.10 -1.46; Mo 0.00 1.83 -4.89; Mo -0.94 -4.55 -2.48; Mo -4.55 -2.36 1.33; Mo -0.90 -4.85 2.19; Mo -4.54 1.97 2.20; Mo -5.42 -0.02 0.22; Mo 4.56 -0.43 2.95; Mo -2.73 -2.52 -4.02; Mo 1.79 -4.54 -2.47; Mo 5.48 -0.02 0.21; Mo -2.71 -2.86 3.83; Mo 2.74 -2.53 -4.04; Mo 4.56 -0.14 -3.08; Mo 2.76 -2.87 3.85; Mo -0.89 3.94 3.85; Mo -2.71 1.50 4.68; Mo 2.76 1.50 4.68; Mo 0.93 -0.92 5.50; Mo 0.91 -0.58 -5.68; Mo 1.84 3.93 3.84; Mo -1.80 -0.93 5.49; Mo -2.73 1.83 -4.88; Mo 2.73 1.83 -4.89; Mo -0.91 4.29 -4.02; Mo -1.82 -0.58 -5.67; Mo 1.82 4.28 -4.02; Mo 3.65 -0.93 5.49; Mo 3.63 -0.58 -5.68; Mo -6.36 -0.42 2.93; Mo 0.91 -4.98 -4.88; Mo -6.36 -0.13 -3.06; Mo 0.93 -5.31 4.67; Mo -4.53 -0.93 5.49; Mo -1.82 -4.98 -4.88; Mo -0.89 -3.37 6.34; Mo -0.92 -3.01 -6.54; Mo 0.93 3.43 6.35; Mo -4.55 -0.59 -5.67; Mo -1.80 -5.31 4.68; Mo -0.89 1.00 7.22; Mo 1.84 -3.37 6.35; Mo 1.81 -3.01 -6.54; Mo -1.80 3.43 6.36; Mo 1.84 1.00 7.22; Mo -0.91 1.36 -7.40; Mo 0.90 3.80 -6.54; Mo 1.82 1.36 -7.40; Mo -1.82 3.80 -6.54; Mo 0.02 5.88 5.49; Mo -3.62 -3.37 6.35; Mo -3.65 -3.01 -6.53; Mo 0.01 -1.41 8.00; Mo -3.62 1.00 7.22; Mo -0.01 -1.06 -8.21; Mo -3.64 1.35 -7.39; Mo -0.01 6.22 -5.67; Mo -2.72 -1.41 8.00; Mo 2.74 -1.41 8.00; Mo 4.57 1.00 7.22; Mo 2.72 -1.06 -8.22; Mo -2.74 -1.06 -8.22; Mo 4.54 1.36 -7.39; Mo 0.00 -5.45 -7.39; Mo 0.02 -5.80 7.22; Mo 0.01 2.92 8.86; Mo -0.02 3.31 -9.05; Mo -0.90 5.40 8.00; Mo 0.92 -3.89 8.86; Mo -2.72 2.92 8.86; Mo 2.74 2.92 8.86; Mo 0.89 -3.50 -9.05; Mo -5.44 -1.41 8.00; Mo -1.81 -3.88 8.86; Mo -1.84 -3.50 -9.05; Mo 0.91 0.54 9.83; Mo 5.44 -1.06 -8.21; Mo -5.47 -1.06 -8.21; Mo 2.71 3.31 -9.05; Mo -1.82 0.54 9.83; Mo -2.74 3.31 -9.05; Mo 0.91 0.87 -9.95; Mo -1.82 0.87 -9.95; Mo 3.64 0.54 9.83; Mo -0.87 -1.88 10.38; Mo 3.64 0.87 -9.95; Mo 1.86 -1.88 10.38; Mo -0.92 -1.51 -10.68; Mo -4.55 0.54 9.83; Mo 1.81 -1.51 -10.69; Mo -4.55 0.88 -9.95; Mo -3.59 -1.88 10.38; Mo -3.65 -1.51 -10.68; Mo 4.59 -1.88 10.38; Mo 0.95 4.93 10.38; Mo -0.91 -5.93 -9.95; Mo -0.91 -6.27 9.83; Mo 4.54 -1.51 -10.68; Mo -0.94 2.51 11.42; Mo 1.79 2.51 11.42; Mo -0.91 2.80 -11.54; Mo 0.90 5.30 -10.68; Mo 1.81 2.80 -11.54; Mo -0.03 -4.30 11.42; Mo 0.00 -4.00 -11.54; Mo -3.67 2.51 11.42; Mo -3.64 2.80 -11.54; Mo -2.76 -4.30 11.42; Mo -2.73 -4.00 -11.54; Mo -0.04 0.48 -12.64; Mo 0.93 -2.03 12.70; Mo 2.69 0.48 -12.64; Mo -2.77 0.48 -12.64; Mo -1.80 -2.03 12.70; Mo 3.66 -2.03 12.70; Mo 0.02 4.77 12.70; Mo -4.52 -2.03 12.70; Mo 5.41 0.48 -12.64; Mo -5.50 0.48 -12.64"}, "run_times": ["relaxations with the learned potential PET-MAD, which propose the guest's sites, 3 runs (128 to 150 atoms): 83 to 151 s each on 16 vCPUs (AMD EPYC, Intel Xeon).", "r²SCAN relaxation, 13 runs (128 to 150 atoms): 177 to 2,745 s each on 8 vCPUs (AMD EPYC, Intel Xeon).", "r²SCAN single point, with a search for lower electronic states, in the DFT code (128 atoms): 340 s on 16 vCPUs (AMD EPYC).", "r²SCAN single point, with a search for lower electronic states, in the DFT code, 9 runs (128 to 150 atoms): 38 to 88 s each on one H100.", "PBEsol stresses of the perfect crystal, for its lattice, in the DFT code (1 atoms): 5 s on 16 vCPUs (AMD EPYC).", "PBEsol single point, with a search for lower electronic states, in the DFT code, 3 runs (128 to 150 atoms): 22 to 29 s each on one H200.", "PBEsol single point, with a search for lower electronic states, in the DFT code (128 atoms): 144 s on 16 vCPUs (AMD EPYC).", "RPBE stresses of the perfect crystal, for its lattice, in the DFT code (1 atoms): 4 s on 16 vCPUs (AMD EPYC).", "RPBE single point, with a search for lower electronic states, in the DFT code, 3 runs (128 to 150 atoms): 15 to 27 s each on one H200.", "RPBE single point, with a search for lower electronic states, in the DFT code (128 atoms): 100 s on 16 vCPUs (AMD EPYC).", "r²SCAN single point, with a search for lower electronic states, in the DFT code, 2 runs (150 atoms): 36 to 58 s each on one H200.", "PBEsol single point, with a search for lower electronic states, in the DFT code, 3 runs (150 atoms): 26 to 30 s each on one H100.", "RPBE single point, with a search for lower electronic states, in the DFT code, 3 runs (150 atoms): 20 to 34 s each on one H100.", "r²SCAN relaxation (150 atoms): 15 s on one H200.", "r²SCAN relaxation, 5 runs (150 to 151 atoms): 18 to 20 s each on one H100."]}